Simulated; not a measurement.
{"reaction": "Zn(C2H5)2 + AlI3 → Zn(C2H5)I + Al(C2H5)I2", "what": "Exchange of ligands in the gas: C2H5 on Zn changes places with I on the Al of AlI3.", "about": "One reaction of two uncharged molecules in the gas. The first is a precursor for atomic layer or chemical vapour deposition, a fragment of one or the product of its earlier exchanges, and the other a co-reactant, etchant, by-product or radical that it may meet. Such reactions run where doses overlap, and are only analogues of those on a surface. The reaction was listed by rule, so the same pair may react faster in another way, and its molecules may never have been made. Each is taken as a monomer, though some, such as BH3 and many of Al's, dimerise. Formulas show which atoms are joined, and no multiple bonds.", "method": {"program": "PySCF 2.15.1, in Gaussian basis sets with density fitting. Elements beyond Kr have scalar-relativistic core potentials, and lighter ones no relativity.", "search": "The learned potential OrbMol-v2 searched each molecule's shapes, conformers and spins. It sought the path from random guesses with the bonds half made, and by drawing the free molecules together, and followed each saddle down on both sides. Isomers of one complex are taken to interconvert freely.", "structures": "The lowest few forms of each molecule and the lowest path's saddles were relaxed in ωB97X-D3(BJ), in def2-TZVP with def2-SVP on C and H. So were that path's intermediates, and the reactants' complex and the deepest one where the potential binds them by over 34 kJ/mol, in one whole spin. That functional also gave the harmonic vibrations (by finite differences), the dipoles, the Mayer bond orders and the Hirshfeld charges, whose free atoms are spherical, spin-restricted Hartree–Fock ones.", "energies": "Single points on those structures in def2-TZVPD, with no counterpoise correction. ωB97M-V is the main method, and each molecule has the spin that is lowest in it. Open shells are unrestricted, and so is a singlet saddle, pair's complex or molecule with a partly filled d shell, where ωB97X-D3(BJ) finds that lower. Those states were tested for stability only in that functional, from which the others start. The d⁰ molecules of Cr, Ru and Os were tested too, unless a doubt says otherwise, but are taken as open shells only where all four functionals prefer that by 8 kJ/mol or more, since exact exchange favours it. Other singlet molecules are restricted and untested. r²SCAN has no exact exchange, and usually puts barriers too low. Spin–orbit coupling is left out, but for the levels of free O, OH and halogen atoms, which are from separate first-order PBE0 runs in our DFT code.", "CCSD(T)": "On restricted Hartree–Fock orbitals with a frozen core, in def2-TZVPP, plus MP2's change on going to def2-QZVPP. It isn't extrapolated to a complete basis. Transition metals' outer s and p shells, and the d shells of Ga to Br and In to I, are correlated in these valence bases with no counterpoise correction, which overbinds their saddles and complexes (by up to 26 kJ/mol, or 39%, in a few tests in MP2).", "thermal_terms": "Ideal gases at 1 bar, of rigid rotors with unscaled harmonic vibrations, each in one conformer. The entropy of modes under about 100 cm⁻¹ is damped by Grimme's formula. All the methods share these terms.", "rates": "Transition-state theory from the free reactants over each saddle, with Eckart's tunnelling. That is in series with their meeting, as hard spheres 5 Å across, and with the products' parting, by detailed balance with such a meeting (or for a single product, with its falling apart at kT/h). They're forward rates, in the limit of high pressure, with any complex in a steady state. An error of 10 kJ/mol changes one eightfold at 300 °C. The shared entropies' error can be tenfold too, and isn't in the spread."}, "known_errors": ["Against measurements on small molecules, ωB97M-V missed three of our five marks. Its reaction enthalpies are off by 7 kJ/mol on average (8%) in 27 cases with no transition metal, which passed, and by 20 (24%) in 14 with one, which missed. Its 16 rates of abstraction are off threefold on average, which passed. Its 12 other rates are off twentyfold, and their changes between like cases by 106%, which missed. The worst are its only two of transition metals: Ti(NMe2)4 with NH3 is ten million times too slow, for no known reason, and Fe(CO)4 with H2, which changes spin, 20,000 times too fast. Its 20 activation energies are off by 7 kJ/mol (42%), which missed. In that order CCSD(T), which lacks that Ti case, is off by 6%, 16%, elevenfold, eightfold and 21%. Four more cases have no calculated rate. Nearly all the rates are of silanes and germanes, and none is of Mo, W, Ru, Rh or Ir, nor of an exchange between centres, a silylation, an addition to an oxo or a transfer of O.", "In 47 random cases with a rate, most of them small, a separate search from other random starts gave one over ten times higher in 1 (2%), by 300,000 times, and over ten times lower in 2.", "DFT refines only the potential's lowest saddle for a stage, unless that fails. "], "molecules": {"Zn(C2H5)2": {"spin": "singlet", "reacting_bonds": ["Zn–C 1.96 Å, order 0.97"], "charges_e": ["Zn +0.48"], "dipole_D": 0.13, "symmetry_number": 2}, "AlI3": {"spin": "singlet", "reacting_bonds": ["Al–I 2.43 Å, order 1.29"], "charges_e": ["Al +0.35"], "dipole_D": 0.01, "symmetry_number": 6}, "Zn(C2H5)I": {"spin": "singlet", "reacting_bonds": ["Zn–I 2.42 Å, order 1.10"], "charges_e": ["Zn +0.45"], "dipole_D": 2.2, "symmetry_number": 1}, "Al(C2H5)I2": {"spin": "singlet", "reacting_bonds": ["Al–C 1.94 Å, order 1.09"], "charges_e": ["Al +0.43"], "dipole_D": 1.84, "symmetry_number": 1}}, "reaction_enthalpy_at_298_K_kJ_mol": {"ωB97M-V": -54.3, "PW6B95-D3(BJ)": -52.7, "PBE0-D3(BJ)": -52.7, "r²SCAN-D4": -50.5, "CCSD(T)": -44.7, "range": "9.6 kJ/mol, 19% of their mean size", "signs": "agree"}, "of_which_zero_point_kJ_mol": 1.2, "reaction_entropy_at_298_K_J_mol_K": 10.7, "ωB97M-V_reaction_free_energy_at_1_bar_kJ_mol": {"100 °C": -58.3, "200 °C": -59.4, "300 °C": -60.5, "400 °C": -61.5}, "paths": [{"whole_spin": "singlet", "tries": 80, "path": "The lowest found. A lower one may exist.", "stages": [{"no_barrier": "On the potential the free reactants can fall together into the products' complex with no barrier. ωB97X-D3(BJ) single points at 25 places on that approach, from +3 to -188 kJ/mol over those molecules in their lowest spins, show none over 4 kJ/mol, though one between two of them wouldn't show, and that functional and basis tend to bind more than ωB97M-V does."}], "lowest_complexes_found": [{"what": "the products' complex", "enthalpy_over_the_free_reactants_at_298_K_kJ_mol": {"ωB97M-V": -148.3, "PW6B95-D3(BJ)": -162.9, "PBE0-D3(BJ)": -155.7, "r²SCAN-D4": -142.8, "range": "20.1 kJ/mol, 13% of their mean size", "signs": "agree"}, "entropy_at_298_K_J_mol_K": -169.7, "parting": ["Zn–C 4.80 Å, order 0.00", "Al–I 2.57 Å, order 0.78"], "forming": ["Zn–I 2.73 Å, order 0.51", "Al–C 1.93 Å, order 1.11"], "other_bonds_between_the_two": ["Zn–I 2.78 Å, order 0.44", "Zn–I 2.77 Å, order 0.45"], "charge_on_the_first_reactants_atoms_e": -0.02}, {"what": "the reactants' complex", "enthalpy_over_the_free_reactants_at_298_K_kJ_mol": {"ωB97M-V": -38.2, "PW6B95-D3(BJ)": -46.4, "PBE0-D3(BJ)": -42.0, "r²SCAN-D4": -32.8, "range": "13.6 kJ/mol, 34% of their mean size", "signs": "agree"}, "entropy_at_298_K_J_mol_K": -187.4, "parting": ["Zn–C 2.00 Å, order 0.90", "Al–I 2.47 Å, order 1.12"], "forming": ["Zn–I 3.08 Å, order 0.16", "Al–C 3.07 Å, order 0.03"], "other_bonds_between_the_two": ["Zn–I 3.09 Å, order 0.17", "C–Al 2.36 Å, order 0.34", "H–Al 2.07 Å, order 0.15", "H–Al 2.07 Å, order 0.15"], "charge_on_the_first_reactants_atoms_e": 0.02}]}], "rates": {"no_saddle": "The methods enter only by the reaction's free energy, so their agreement says nothing of the rate's error.", "°C": [100, 200, 300, 400], "log10_rate_constant_cm3_per_molecule_and_s": {"hard spheres": [-9.6, -9.6, -9.6, -9.5]}, "ωB97M-V_log10_chance_per_collision": [0.0, 0.0, 0.0, 0.0], "ωB97M-V_limited_at_300_°C_by": "the reactants' meeting, so this is only a ceiling, and the need to line up can make the real rate far lower"}, "run_times": ["search over shapes, conformers and spins, with the learned potential OrbMol-v2, 4 runs (4 to 15 atoms): 13 to 30 s each on 4 vCPUs (AMD EPYC).", "ωB97X-D3(BJ) relaxations and vibrations, and single points in four functionals, in PySCF, 3 runs (4 to 15 atoms): 127 to 303 s each on 8 vCPUs (AMD EPYC).", "ωB97X-D3(BJ) relaxations and vibrations, and single points in four functionals, in PySCF (9 atoms): 239 s on 4 vCPUs (AMD EPYC).", "search for a reaction's path, with the learned potential OrbMol-v2 (19 atoms): 486 s on 16 vCPUs (Intel Xeon).", "ωB97X-D3(BJ) single points along a path, in PySCF (19 atoms): 721 s on 16 vCPUs (AMD EPYC).", "ωB97X-D3(BJ) relaxation of a complex, its vibrations, and single points in four functionals, in PySCF, 2 runs (19 atoms): 2,234 to 2,874 s each on 16 vCPUs (AMD EPYC).", "CCSD(T) in a triple-zeta basis, and MP2 in that and a quadruple-zeta one, in PySCF, 3 runs (9 to 15 atoms): 576 to 1,568 s each on 16 vCPUs (AMD EPYC).", "CCSD(T) in a triple-zeta basis, and MP2 in that and a quadruple-zeta one, in PySCF (4 atoms): 289 s on 8 vCPUs (AMD EPYC)."]}